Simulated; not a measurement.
{"series": "Diffusion of Mg in place of Ru, with one Ru vacancy, along grain boundaries of RuAl (CsCl type)", "what_changes": "the boundary", "about": "These values are gathered from the members' own records, and the series may have further members that aren't given here. A pair of members is compared in the methods that have both. The methods disagree on it if two put it in opposite orders, each by more than any stated margin, and it's otherwise too close to tell if one is within that margin. Signs are counted likewise. A percentage is null where the mean size is within the margin. Agreement between methods doesn't show that they're right.", "quantities": [{"quantity": "migration barrier in the easiest direction, in eV", "methods_and_checks": ["r²SCAN forms and saddles in the DFT code, from a learned potential's search, with the other methods as single points on those structures, scaled to their own lattices. They're at 0 K, with one defect in a small periodic cell. Each migration barrier counts from the lowest state in its own cell, so a boundary that binds the mover can have a higher one than the crystal and still carry more. A migration barrier leaves out the cost of forming the defect. Antisites weren't sought beside a guest, while one of the host's own defects stands for any small group that was found with that atom less or more. Too few measurements could be compared to pass or fail our migration barriers in conducting compounds. The mean error of r²SCAN was 1.56 eV for 3 loosely measured activation energies of guests in films of TiN (205% of their size, with all of ours too high). Such measurements disagree widely, and a film may have open gaps between its grains."], "members": [{"member": "Σ3 (112)[1-10] symmetric tilt boundary", "r²SCAN": 2.63, "PBEsol": 2.69, "RPBE": 2.43}, {"member": "Σ5 (310)[001] symmetric tilt boundary", "note": "For Mg in place of Ru, with one Ru vacancy, at the boundary: in this narrow cell it can travel through its periodic image, by a closed row of displaced atoms or by leaving a part of itself behind, which is no lone defect's route. Such forms, and the hops whose proposed paths do so, were set aside, though one such form lies 0.21 eV lower in r²SCAN, at the relaxations' settings. ", "r²SCAN": 2.19, "PBEsol": 2.41, "RPBE": 2.12}, {"member": "Σ3 (111)[1-10] symmetric tilt boundary", "note": "For Mg in place of Ru, with one Ru vacancy, at the boundary: its route along [1-10] passes a form with an atom on another element's site, and such routes weren't sought systematically.", "r²SCAN": 2.8, "PBEsol": 2.97, "RPBE": 2.65}], "agreement": {"margin": 0.05, "all methods": {"on_each_member's_sign": {"agree": 3, "disagree": 0}, "on_each_pair's_order": {"agree": 3, "disagree": 0}}, "PBEsol against r²SCAN": {"on_each_member's_sign": {"agree": 3, "disagree": 0}, "on_each_pair's_order": {"agree": 3, "disagree": 0}, "mean_difference": 0.15, "mean_absolute_difference_as_percent_of_the_mean_size": 5.9, "mean_absolute_difference_in_changes_between_members_as_percent_of_their_mean_size": 26.2}, "RPBE against r²SCAN": {"on_each_member's_sign": {"agree": 3, "disagree": 0}, "on_each_pair's_order": {"agree": 3, "disagree": 0}, "mean_difference": -0.14, "mean_absolute_difference_as_percent_of_the_mean_size": 5.5, "mean_absolute_difference_in_changes_between_members_as_percent_of_their_mean_size": 21.3}}}, {"quantity": "segregation energy of the lowest state, in eV (negative where it's bound)", "methods_and_checks": ["r²SCAN forms and saddles in the DFT code, from a learned potential's search, with the other methods as single points on those structures, scaled to their own lattices. They're at 0 K, with one defect in a small periodic cell. Each migration barrier counts from the lowest state in its own cell, so a boundary that binds the mover can have a higher one than the crystal and still carry more. A migration barrier leaves out the cost of forming the defect. Antisites weren't sought beside a guest, while one of the host's own defects stands for any small group that was found with that atom less or more. Too few measurements could be compared to pass or fail our migration barriers in conducting compounds. The mean error of r²SCAN was 1.56 eV for 3 loosely measured activation energies of guests in films of TiN (205% of their size, with all of ours too high). Such measurements disagree widely, and a film may have open gaps between its grains. "], "members": [{"member": "Σ3 (112)[1-10] symmetric tilt boundary", "r²SCAN": -0.95, "PBEsol": -0.98, "RPBE": -0.91}, {"member": "Σ5 (310)[001] symmetric tilt boundary", "note": "For Mg in place of Ru, with one Ru vacancy, at the boundary: in this narrow cell it can travel through its periodic image, by a closed row of displaced atoms or by leaving a part of itself behind, which is no lone defect's route. Such forms, and the hops whose proposed paths do so, were set aside, though one such form lies 0.21 eV lower in r²SCAN, at the relaxations' settings. ", "r²SCAN": -1.64, "PBEsol": -1.78, "RPBE": -1.63}, {"member": "Σ3 (111)[1-10] symmetric tilt boundary", "note": "For Mg in place of Ru, with one Ru vacancy, at the boundary: its route along [1-10] passes a form with an atom on another element's site, and such routes weren't sought systematically.", "r²SCAN": -1.23, "PBEsol": -1.35, "RPBE": -1.17}], "agreement": {"margin": 0.05, "all methods": {"on_each_member's_sign": {"agree": 3, "disagree": 0}, "on_each_pair's_order": {"agree": 3, "disagree": 0}}, "PBEsol against r²SCAN": {"on_each_member's_sign": {"agree": 3, "disagree": 0}, "on_each_pair's_order": {"agree": 3, "disagree": 0}, "mean_difference": -0.0967, "mean_absolute_difference_as_percent_of_the_mean_size": 7.6, "mean_absolute_difference_in_changes_between_members_as_percent_of_their_mean_size": 15.9}, "RPBE against r²SCAN": {"on_each_member's_sign": {"agree": 3, "disagree": 0}, "on_each_pair's_order": {"agree": 3, "disagree": 0}, "mean_difference": 0.0367, "mean_absolute_difference_as_percent_of_the_mean_size": 2.9, "mean_absolute_difference_in_changes_between_members_as_percent_of_their_mean_size": 7.2}}}, {"quantity": "migration barrier in the easiest direction less the perfect crystal's, in eV", "methods_and_checks": ["r²SCAN forms and saddles in the DFT code, from a learned potential's search, with the other methods as single points on those structures, scaled to their own lattices. They're at 0 K, with one defect in a small periodic cell. Each migration barrier counts from the lowest state in its own cell, so a boundary that binds the mover can have a higher one than the crystal and still carry more. A migration barrier leaves out the cost of forming the defect. Antisites weren't sought beside a guest, while one of the host's own defects stands for any small group that was found with that atom less or more. Too few measurements could be compared to pass or fail our migration barriers in conducting compounds. The mean error of r²SCAN was 1.56 eV for 3 loosely measured activation energies of guests in films of TiN (205% of their size, with all of ours too high). Such measurements disagree widely, and a film may have open gaps between its grains."], "members": [{"member": "Σ3 (112)[1-10] symmetric tilt boundary", "r²SCAN": 0.29, "PBEsol": 0.23, "RPBE": 0.24}, {"member": "Σ5 (310)[001] symmetric tilt boundary", "note": "For Mg in place of Ru, with one Ru vacancy, at the boundary: in this narrow cell it can travel through its periodic image, by a closed row of displaced atoms or by leaving a part of itself behind, which is no lone defect's route. Such forms, and the hops whose proposed paths do so, were set aside, though one such form lies 0.21 eV lower in r²SCAN, at the relaxations' settings. ", "r²SCAN": -0.16, "PBEsol": -0.04, "RPBE": -0.07}, {"member": "Σ3 (111)[1-10] symmetric tilt boundary", "note": "For Mg in place of Ru, with one Ru vacancy, at the boundary: its route along [1-10] passes a form with an atom on another element's site, and such routes weren't sought systematically.", "r²SCAN": 0.46, "PBEsol": 0.52, "RPBE": 0.46}], "agreement": {"margin": 0.05, "all methods": {"on_each_member's_sign": {"agree": 2, "disagree": 0, "too_close_to_tell": 1}, "on_each_pair's_order": {"agree": 3, "disagree": 0}}, "PBEsol against r²SCAN": {"on_each_member's_sign": {"agree": 2, "disagree": 0, "too_close_to_tell": 1}, "on_each_pair's_order": {"agree": 3, "disagree": 0}, "mean_difference": 0.04, "mean_absolute_difference_as_percent_of_the_mean_size": 26.4, "mean_absolute_difference_in_changes_between_members_as_percent_of_their_mean_size": 29.0}, "RPBE against r²SCAN": {"on_each_member's_sign": {"agree": 3, "disagree": 0}, "on_each_pair's_order": {"agree": 3, "disagree": 0}, "mean_difference": 0.0133, "mean_absolute_difference_as_percent_of_the_mean_size": 15.4, "mean_absolute_difference_in_changes_between_members_as_percent_of_their_mean_size": 22.6}}}, {"quantity": "activation energy of that mover's dilute flux in the easiest direction less the perfect crystal's, in eV (with the segregation energy counted)", "methods_and_checks": ["r²SCAN forms and saddles in the DFT code, from a learned potential's search, with the other methods as single points on those structures, scaled to their own lattices. They're at 0 K, with one defect in a small periodic cell. Each migration barrier counts from the lowest state in its own cell, so a boundary that binds the mover can have a higher one than the crystal and still carry more. A migration barrier leaves out the cost of forming the defect. Antisites weren't sought beside a guest, while one of the host's own defects stands for any small group that was found with that atom less or more. Too few measurements could be compared to pass or fail our migration barriers in conducting compounds. The mean error of r²SCAN was 1.56 eV for 3 loosely measured activation energies of guests in films of TiN (205% of their size, with all of ours too high). Such measurements disagree widely, and a film may have open gaps between its grains. "], "members": [{"member": "Σ3 (112)[1-10] symmetric tilt boundary", "r²SCAN": -0.66, "PBEsol": -0.75, "RPBE": -0.67}, {"member": "Σ5 (310)[001] symmetric tilt boundary", "note": "For Mg in place of Ru, with one Ru vacancy, at the boundary: in this narrow cell it can travel through its periodic image, by a closed row of displaced atoms or by leaving a part of itself behind, which is no lone defect's route. Such forms, and the hops whose proposed paths do so, were set aside, though one such form lies 0.21 eV lower in r²SCAN, at the relaxations' settings. ", "r²SCAN": -1.79, "PBEsol": -1.82, "RPBE": -1.7}, {"member": "Σ3 (111)[1-10] symmetric tilt boundary", "note": "For Mg in place of Ru, with one Ru vacancy, at the boundary: its route along [1-10] passes a form with an atom on another element's site, and such routes weren't sought systematically.", "r²SCAN": -0.78, "PBEsol": -0.83, "RPBE": -0.7}], "agreement": {"margin": 0.05, "all methods": {"on_each_member's_sign": {"agree": 3, "disagree": 0}, "on_each_pair's_order": {"agree": 2, "disagree": 0, "too_close_to_tell": 1}}, "PBEsol against r²SCAN": {"on_each_member's_sign": {"agree": 3, "disagree": 0}, "on_each_pair's_order": {"agree": 3, "disagree": 0}, "mean_difference": -0.0567, "mean_absolute_difference_as_percent_of_the_mean_size": 5.3, "mean_absolute_difference_in_changes_between_members_as_percent_of_their_mean_size": 5.3}, "RPBE against r²SCAN": {"on_each_member's_sign": {"agree": 3, "disagree": 0}, "on_each_pair's_order": {"agree": 2, "disagree": 0, "too_close_to_tell": 1}, "mean_difference": 0.0533, "mean_absolute_difference_as_percent_of_the_mean_size": 5.6, "mean_absolute_difference_in_changes_between_members_as_percent_of_their_mean_size": 8.8}}}]}